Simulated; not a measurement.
{"formula": "Ba4Ga2Te2S5", "space_group": "P4/mbm", "property": "effective masses", "method": {"name": "r²SCAN+rVV10 without spin–orbit coupling or phonons, as the bare bands' conductivity masses, averaged over each edge's carriers at 300 K", "program": "The DFT code and BoltzTraP2 26.3.1", "known_error": "In our tests against HSE06 with spin–orbit coupling, r²SCAN's mean masses were 8% off for the electrons of 12 semiconductors and 13% off for the holes of nine, which were mostly too light."}, "notes": ["A carrier's mass is the harmonic mean over directions.", "The distance to the next band is the least at one k-point, among the states within 0.1 eV of the edge.", "Spin–orbit coupling on its heavy atoms can change the masses markedly.", "Coordinates of k are in the reciprocal axes of the conventional cell.", "The remaining notes are on the crystal's structure and ground state.", "The gap in r²SCAN+rVV10 is typically 20 to 30% too narrow, by our tests.", "With spin–orbit coupling a gap in r²SCAN+rVV10 is usually too narrow, so it needn't be nearer the real one than the gap without."], "structure": {"cell": {"a": 8.311, "c": 10.62}, "sites": [["Ba", "4e", 0, 0, 0.2918], ["Ba", "4g", 0.1596, 0.6596, 0], ["Ga", "4f", 0, 0.5, 0.3371], ["Te", "4h", 0.1717, 0.6717, 0.5], ["S", "2a", 0, 0, 0], ["S", "8k", 0.35, 0.85, 0.2037]], "relaxed_in": "r²SCAN+rVV10", "starting_structure": "a guess, made by putting other elements into another crystal's structure, and relaxing or resizing it with learned potentials"}, "values": {"electron_mass_mₑ": 0.94, "electron_masses_by_direction_mₑ": {"in the ab plane": 1.2, "along c": 0.68}, "electron_density_of_states_mass_mₑ": 0.91, "effective_density_of_conduction_states_at_300_K_per_cm3": 2.2e+19, "conduction_bottom_at": "Γ", "distance_to_the_next_conduction_band_eV": 0.01, "hole_mass_mₑ": 0.8, "hole_masses_by_direction_mₑ": {"in the ab plane": 0.62, "along c": 1.9}, "hole_density_of_states_mass_mₑ": 2.5, "effective_density_of_valence_states_at_300_K_per_cm3": 1e+20, "valence_top_at": "near k = (0.11, 0.11, 0)", "distance_to_the_next_valence_band_eV": 0.0}, "ground_state": {"method": "r²SCAN+rVV10", "program": "dft", "energy_above_hull_meV_per_atom": 0, "magnetic_order": "none"}, "run_times": {"this_property": ["r²SCAN+rVV10 single point with band energies, 6 runs (26 atoms, 3×3×3 k-mesh): from 13 s (bands at 16 k-points) to 1.8 min (bands at 320 k-points) on 16 vCPUs (AMD EPYC), summing to 5.7 min.", "r²SCAN+rVV10 single point with band energies (26 atoms, 3×3×3 k-mesh, bands at 1 k-point): 19 s on 4 vCPUs (AMD EPYC).", "BoltzTraP2, band interpolation and Boltzmann transport (26 atoms, 7 bands, 566 irreducible k-points): 9 s on 4 vCPUs (AMD EPYC).", "Together these used 94 vCPU-minutes."]}}